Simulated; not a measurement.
{"what": "One F atom of 25 eV hits bare W(110), along the normal, as an ion from a plasma would", "aimed_at": "a point 0.1 Å from the highest W atom", "series": "Other records change one of the energy, the projectile, the angle, the aim and the surface.", "method": "Born–Oppenheimer dynamics on r²SCAN forces from plane-wave PAW DFT in VASP, at a cutoff of 400 eV, with the PAW files W_sv_GW and F_GW_new, the Γ point, Gaussian smearing of 0.2 eV and no dipole correction. Our script moved the atoms by velocity Verlet, with a varying time step. The slab was relaxed in r²SCAN, to forces of 0.03 eV/Å, and starts at rest, with no thermal or zero-point motion. The F arrives as a neutral atom with 25 eV far from the surface, and stands for an ion that has been neutralised on its way in. It starts 1.0 Å beyond a bond's length, without spin, which the metal would soon quench, and at the speed that gives the total energy of the spin-polarised atom far away. The atoms at the slab's back are on weak springs, with friction and a mass of at least 16 daltons, so that they take up the shock as a deep solid would. Atoms over 5.4 Å to the side of the first contact have a weaker friction, which takes up what would have spread sideways, unless the projectile has touched them or they're off their sites. Spin-polarised states are tried as atoms come loose, but only for H and for those with two or more unpaired electrons when free, and not always for fast ones, which can be taken out from 1 Å beyond a bond's length. If a trial's state is lower, and the atom or group that gains the moment is loose, that gets the difference back as motion, having been pulled back by too high a state. Otherwise the difference is lost. Whatever comes clear of the slab is taken out of the cell, and its energy is corrected for the rest of its way by calculating it and the slab apart. The run ends 60 fs after the last atom had 1 eV or was on its way out, or at a limit of time or steps. It goes on for up to 510 fs after the hardest collision while a halogen, or a projectile heavier than He, is driven in and most of the energy is potential, since it may then rebound. If a bond has changed, an atom other than H is over 2 Å from its place, or the slab has gained or lost an atom, it's then relaxed with its back held, which is a sudden quench.", "surface": "The slab was cut from the bulk crystal, with 5 atomic layers. The lowest 2 are held at the bulk's places. For this impact it was repeated sideways, to 2.17 times the area. The cell is W₁₃₀, over 184 Å², and 8.9 Å thick. Here only 26 atoms count as its back, and the rest are free.", "known_errors": "This is one trajectory, and no yield or mean. The first collision changes smoothly with the aim and the energy, but what leaves and what damage stays can change wholly with a shift of a few tenths of an Å, as a real surface's vibrations would bring. The surface is undamaged, where one under a plasma is soon disordered. The electrons stay in their ground state, so an ion's neutralisation energy and any heating of the electrons are left out. The usual cells' sizes and frictions were tested with the learned potential NEP89 and a ZBL repulsion, on 780 impacts of Ar at 25 to 75 eV on 13 surfaces, against cells of about 800 to 1,500 atoms, which for the amorphous ones were wider but no deeper. The projectile's fate was the same in 97%, and the energy that it kept differed by a mean 0.4% of the impact's. Where either cell lost an atom off its top, both lost as many in about 70%. The counts of broken bonds differed by 28% of their mean. This sort of impact hasn't been checked against measurements.", "depths": "Depths count down from the host's top, which is the highest atom of its own elements in the slab at rest, outside any loose molecule, and are negative above that. Bonds are judged by distance.", "first_atoms_near_the_line_of_flight_in_r²SCAN": [{"atom": "W", "depth_Å": 0.0, "off_the_line_by_Å": 0.1, "bonded_to": "10 W", "its_shortest_bond_Å": 2.67, "Bader_charge_e": -0.06}, {"atom": "W", "depth_Å": 2.15, "off_the_line_by_Å": 1.48, "bonded_to": "14 W", "its_shortest_bond_Å": 2.67, "Bader_charge_e": 0.05}, {"atom": "W", "depth_Å": 2.15, "off_the_line_by_Å": 1.68, "bonded_to": "14 W", "its_shortest_bond_Å": 2.67, "Bader_charge_e": 0.05}, {"atom": "W", "depth_Å": 4.4, "off_the_line_by_Å": 0.1, "bonded_to": "14 W", "its_shortest_bond_Å": 2.74, "Bader_charge_e": 0.01}], "outcome_in_r²SCAN": "The F is reflected, and keeps 17.47 eV (69.9% of its energy). Nothing else leaves within 148 fs. No bond is left broken or new.", "the_trajectory_in_r²SCAN": {"fs": 148, "steps": 69, "the_projectile's_greatest_depth_Å": -1.17, "its_closest_approaches_Å": {"W": 1.18}, "what_came_clear": [{"what": "F", "through": "the top", "clear_after_fs": 26, "kinetic_energy_far_away_eV": 17.47, "degrees_from_the_normal": 12, "turned_by_degrees": 168, "cost_of_the_rest_of_its_way_when_taken_out_eV": 1.96}], "greatest_kinetic_energy_of_one_of_the_slab's_atoms_eV": {"W": {"in_the_trajectory": 7.81, "from_a_head-on_collision_of_two_free_atoms": 8.49}}, "where_the_energy_is_at_the_end_eV": {"the_motion_of_all_that_left": 17.47, "the_motion_of_all_that_stayed": 3.28, "potential_energy": 4.21, "taken_up_by_friction": 0.08, "lost_by_the_total's_error": -0.05}, "some_steps": {"columns": ["fs", "the projectile's depth, Å", "its kinetic energy, eV", "its nearest atom, Å", "the slab's kinetic energy, eV", "the potential energy, eV"], "rows": [[0.5, -3.11, 26.87, "W 3.11", 0.0, -1.88], [4.3, -2.48, 28.3, "W 2.48", 0.0, -3.31], [8.0, -1.85, 29.33, "W 1.85", 0.01, -4.39], [12.7, -1.18, 2.33, "W 1.19", 1.07, 21.85], [13.4, -1.17, 0.16, "W 1.18", 2.2, 22.93], [18.9, -1.76, 21.23, "W 1.93", 7.83, -4.0], [23.2, -2.38, 20.22, "W 2.68", 7.22, -2.32], [63.8, null, null, null, 3.27, 4.27], [147.8, null, null, null, 3.28, 4.21]]}}, "the_hardest_collision": {"about": "The step with the greatest force on the projectile, before anything had left. Its potential energy counts from the slab at rest and the projectile far away, and is a single point in each method on r²SCAN's structures. ", "fs": 13.4, "depth_Å": -1.17, "nearest_atom": "W", "distance_Å": 1.18, "r²SCAN_force_eV_per_Å": 144.0, "the_projectile's_kinetic_energy_eV": 0.16, "potential_energy_eV": {"r²SCAN": 22.93, "r²SCAN+rVV10": 22.83, "PBEsol": 22.23, "RPBE": 23.8}, "the_methods'_spread": "1.57 eV, which is 6% of the impact's energy"}, "starting_structure": {"about": "36 atoms at and beneath the first contact, relaxed in r²SCAN. All places are in Cartesian Å, with x and y from the aim, and z from the host's top. The line of flight crosses x = y = 0 at z = 0.00.", "cell": [[8.579, -10.784, 0.0], [13.821, 4.044, 0.0], [0.0, 0.0, 22.9]], "atoms": ["W -0.09 -0.03 0.00", "W 2.29 -1.38 0.00", "W 0.38 2.66 0.00", "W -0.57 -2.73 0.00", "W -2.48 1.31 0.00", "W 2.77 1.31 0.00", "W -2.95 -1.38 0.00", "W 1.81 -4.08 0.00", "W -2.00 4.01 0.00", "W 5.15 -0.03 0.00", "W 3.24 4.01 0.00", "W -3.43 -4.08 0.00", "W -5.34 -0.03 0.00", "W 4.67 -2.73 0.00", "W 0.86 5.36 0.00", "W 1.34 0.64 -2.15", "W -1.52 -0.71 -2.15", "W 0.86 -2.06 -2.15", "W -1.05 1.99 -2.15", "W 3.72 -0.71 -2.15", "W 1.81 3.34 -2.15", "W -2.00 -3.40 -2.15", "W -3.91 0.64 -2.15", "W 4.20 1.99 -2.15", "W 3.24 -3.40 -2.15", "W -0.57 4.68 -2.15", "W 0.38 -4.75 -2.15", "W -3.43 3.34 -2.15", "W -4.38 -2.06 -2.15", "W -0.09 -0.03 -4.40", "W 2.29 -1.38 -4.40", "W 0.38 2.66 -4.40", "W -0.57 -2.73 -4.40", "W -2.48 1.31 -4.40", "W 2.77 1.31 -4.40", "W -2.95 -1.38 -4.40"]}, "run_times": ["r²SCAN relaxation in VASP, 2 runs (130 atoms): 6,508 to 8,967 s each on 32 vCPUs (AMD EPYC).", "single points of a free atom or molecule in VASP, in several spin states (r²SCAN) (1 atoms): 80 s on 16 vCPUs (AMD EPYC).", "a leg of a r²SCAN trajectory in VASP (131 atoms): 11,191 s on 32 vCPUs (AMD EPYC).", "single points in VASP (r²SCAN, r²SCAN+rVV10, PBEsol, RPBE), 2 runs (130 to 131 atoms): 1,585 to 2,128 s each on 32 vCPUs (AMD EPYC, Intel Xeon).", "single points of a free atom or molecule in VASP, in several spin states (r²SCAN, r²SCAN+rVV10, PBEsol, RPBE) (1 atoms): 267 s on 16 vCPUs (AMD EPYC).", "r²SCAN single point in VASP, with Bader's charges by critic2 (130 atoms): 938 s on 32 vCPUs (AMD EPYC)."]}